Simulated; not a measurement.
{"series": "Light impurities in ordered TiAlN₂, at Ti vacancies", "what_changes": "the guest", "about": "These values are gathered from the members' own records, and the series may have further members that aren't given here. A pair of members is compared in the methods that have both. The methods disagree on it if two put it in opposite orders, each by more than any stated margin, and it's otherwise too close to tell if one is within that margin. Signs are counted likewise. A percentage is null where the mean size is within the margin. Agreement between methods doesn't show that they're right.", "quantities": [{"quantity": "the static solution energy from the guest's element, with the removed atom going to its own pure element, in eV", "methods_and_checks": ["Calculated in VASP, in an ideal crystal, at r²SCAN's structures, which began from learned potentials' searches. The other methods are single points. We found no sound measurement for this sort of guest and host, so these values are unchecked."], "members": [{"member": "H", "note": "The guest's element is taken as H₂ gas. That vacancy isn't a plain one: when alone a host atom takes another element's site, and with the guest a host atom takes another element's site.", "r²SCAN": 2.65, "r²SCAN+rVV10": 2.76, "PBEsol": 3.1, "RPBE": 2.57}, {"member": "He", "note": "The guest's element is taken as He gas. That vacancy isn't a plain one: when alone a host atom takes another element's site, and with the guest a host atom takes another element's site.", "r²SCAN": 3.4, "r²SCAN+rVV10": 3.51, "PBEsol": 4.07}, {"member": "B", "note": "The guest's element is taken as α-rhombohedral B. That vacancy isn't a plain one: when alone a host atom takes another element's site, and with the guest a host atom takes another element's site.", "r²SCAN": 4.0, "r²SCAN+rVV10": 4.1, "PBEsol": 4.02, "RPBE": 3.55}, {"member": "C", "note": "The guest's element is taken as diamond, which is not its standard state. That vacancy isn't a plain one: when alone a host atom takes another element's site, and with the guest a host atom takes another element's site. The guest is hardly bound, or repelled, at the places tried near that vacancy, and one further off may bind it more.", "r²SCAN": 6.87, "r²SCAN+rVV10": 7.1, "PBEsol": 7.75, "RPBE": 6.38}, {"member": "O", "note": "The guest's element is taken as O₂ gas. That vacancy isn't a plain one: when alone a host atom takes another element's site, and with the guest a host atom takes another element's site. The guest is hardly bound, or repelled, at the places tried near that vacancy, and one further off may bind it more.", "r²SCAN": 2.79, "r²SCAN+rVV10": 2.84, "PBEsol": 3.46, "RPBE": 3.0}, {"member": "F", "note": "The guest's element is taken as F₂ gas. That vacancy isn't a plain one: when alone a host atom takes another element's site, and with the guest a host atom takes another element's site.", "r²SCAN": 2.58, "r²SCAN+rVV10": 2.63, "PBEsol": 3.55, "RPBE": 2.93}, {"member": "P", "note": "The guest's element is taken as P₂ gas, which is not its standard state. That vacancy isn't a plain one: when alone a host atom takes another element's site, and with the guest a host atom takes another element's site. Its own record lists a doubt.", "r²SCAN": 5.41, "r²SCAN+rVV10": 5.27, "PBEsol": 4.67, "RPBE": 4.99}, {"member": "S", "note": "The guest's element is taken as S₂ gas, which is not its standard state. That vacancy isn't a plain one: when alone a host atom takes another element's site, and with the guest a host atom takes another element's site. Its own record lists a doubt.", "r²SCAN": 6.41, "r²SCAN+rVV10": 6.36, "PBEsol": 6.41, "RPBE": 6.14}, {"member": "Cl", "note": "The guest's element is taken as Cl₂ gas. That vacancy isn't a plain one: when alone a host atom takes another element's site, and with the guest a host atom takes another element's site. Its own record lists a doubt.", "r²SCAN": 8.02, "r²SCAN+rVV10": 7.94, "PBEsol": 8.2, "RPBE": 7.9}, {"member": "Ar", "note": "The guest's element is taken as Ar gas. That vacancy isn't a plain one: when alone a host atom takes another element's site, and with the guest a host atom takes another element's site. Its own record lists a doubt.", "r²SCAN": 11.01, "r²SCAN+rVV10": 10.93, "PBEsol": 11.17, "RPBE": 10.88}, {"member": "Br", "note": "The guest's element is taken as Br₂ gas, which is not its standard state. That vacancy isn't a plain one: when alone a host atom takes another element's site, and with the guest a host atom takes another element's site. Its own record lists a doubt.", "r²SCAN": 10.02, "r²SCAN+rVV10": 9.91, "PBEsol": 9.85, "RPBE": 9.65}, {"member": "I", "note": "The guest's element is taken as I₂ gas, which is not its standard state. That vacancy isn't a plain one: when alone a host atom takes another element's site, and with the guest a host atom takes another element's site. Its own record lists a doubt.", "r²SCAN": 12.66, "r²SCAN+rVV10": 12.47, "PBEsol": 11.73, "RPBE": 11.83}]}, {"quantity": "the static binding energy of an interstitial guest to the vacancy, positive where they attract, in eV", "methods_and_checks": ["Calculated in VASP, in an ideal crystal, at r²SCAN's structures, which began from learned potentials' searches. The other methods are single points. We found no sound measurement for this sort of guest and host, so these values are unchecked."], "members": [{"member": "H", "note": "That vacancy isn't a plain one: when alone a host atom takes another element's site, and with the guest a host atom takes another element's site.", "r²SCAN": 2.1, "r²SCAN+rVV10": 2.12, "PBEsol": 2.16, "RPBE": 2.01}, {"member": "He", "note": "That vacancy isn't a plain one: when alone a host atom takes another element's site, and with the guest a host atom takes another element's site.", "r²SCAN": 3.98, "r²SCAN+rVV10": 4.03, "PBEsol": 3.91, "RPBE": 3.78}, {"member": "B", "note": "That vacancy isn't a plain one: when alone a host atom takes another element's site, and with the guest a host atom takes another element's site.", "r²SCAN": 4.02, "r²SCAN+rVV10": 4.12, "PBEsol": 4.09, "RPBE": 3.6}, {"member": "C", "note": "That vacancy isn't a plain one: when alone a host atom takes another element's site, and with the guest a host atom takes another element's site. The guest is hardly bound, or repelled, at the places tried near that vacancy, and one further off may bind it more.", "r²SCAN": 0.02, "r²SCAN+rVV10": 0.03, "PBEsol": 0.08, "RPBE": 0.05}, {"member": "O", "note": "That vacancy isn't a plain one: when alone a host atom takes another element's site, and with the guest a host atom takes another element's site. The guest is hardly bound, or repelled, at the places tried near that vacancy, and one further off may bind it more.", "r²SCAN": -0.07, "r²SCAN+rVV10": -0.02, "PBEsol": 0.04, "RPBE": -0.13}, {"member": "F", "note": "That vacancy isn't a plain one: when alone a host atom takes another element's site, and with the guest a host atom takes another element's site.", "r²SCAN": 1.48, "r²SCAN+rVV10": 1.58, "PBEsol": 1.3, "RPBE": 1.09}, {"member": "P", "note": "That vacancy isn't a plain one: when alone a host atom takes another element's site, and with the guest a host atom takes another element's site. Its own record lists a doubt.", "r²SCAN+rVV10": 3.67, "PBEsol": 4.57, "RPBE": 3.35}, {"member": "S", "note": "That vacancy isn't a plain one: when alone a host atom takes another element's site, and with the guest a host atom takes another element's site. Its own record lists a doubt.", "r²SCAN+rVV10": 1.49, "RPBE": 1.25}, {"member": "Cl", "note": "That vacancy isn't a plain one: when alone a host atom takes another element's site, and with the guest a host atom takes another element's site. Its own record lists a doubt.", "r²SCAN+rVV10": 1.82, "PBEsol": 1.8, "RPBE": 1.41}, {"member": "Ar", "note": "That vacancy isn't a plain one: when alone a host atom takes another element's site, and with the guest a host atom takes another element's site. Its own record lists a doubt.", "r²SCAN": 5.44, "r²SCAN+rVV10": 5.57, "PBEsol": 5.04, "RPBE": 4.83}, {"member": "Br", "note": "That vacancy isn't a plain one: when alone a host atom takes another element's site, and with the guest a host atom takes another element's site. Its own record lists a doubt.", "r²SCAN+rVV10": 2.34, "PBEsol": 2.43, "RPBE": 1.94}, {"member": "I", "note": "That vacancy isn't a plain one: when alone a host atom takes another element's site, and with the guest a host atom takes another element's site. Its own record lists a doubt.", "r²SCAN+rVV10": 4.32, "PBEsol": 4.71, "RPBE": 3.78}]}]}